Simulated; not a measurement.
{"material": "amorphous Mg₆₄Si₃₆ oxynitride with 17% N", "family": "silicate, aluminate and oxynitride glasses", "design": {"Al": 0, "Mg": 64, "Sr": 0, "La": 0, "Y": 0, "Sc": 0, "Ta": 0, "Ti": 0, "nitrogen": 17}, "nominal_atomic_percent": {"Mg": 28.4, "Si": 15.97, "O": 46.17, "N": 9.46}, "method": "One small cell of this glass, which a learned potential quenched from the melt. r²SCAN in the DFT code relaxed the atoms without spin, in a cell whose volume the potential had set, and HSE06 was run on the result. A gap lies between a cell's highest filled and lowest empty levels at Γ, so tail and defect states count. The formation energy is from the elements' crystals and O₂ and N₂ molecules, with no correction. The quench is many orders of magnitude faster than any real melt's, and the glass has no hydrogen or pores, so a deposited film may be denser or lighter. This composition may crystallise, unmix or lose nitrogen when it is really melted.", "check_against_measurements": "None of these values has been checked against measurements.", "atoms_in_the_cell": {"Mg": 23, "N": 8, "O": 37, "Si": 13}, "shows_crystalline_order": false, "formation_energy_ev_per_atom": -2.529, "r2scan_gap_ev": 3.449, "hse06_gap_ev": 4.331, "relaxation": {"converged": true, "steps": 6, "energy_change_ev": -0.076, "largest_force_left_ev_per_angstrom": 0.035}, "structure_from_the_learned_potential": {"cubic_cell_side_angstrom": 9.854, "positions_angstrom": {"Mg": [[0.235, 1.103, 0.654], [3.161, 6.95, 7.27], [6.589, 2.561, 7.168], [2.803, 3.534, 7.571], [3.92, 3.791, 4.771], [7.976, 5.208, 4.797], [4.062, 1.143, 0.229], [8.707, 1.192, 6.284], [9.625, 7.747, 5.893], [7.629, 7.674, 3.307], [5.822, 7.789, 5.416], [8.96, 7.723, 0.2], [6.014, 0.787, 3.825], [7.109, 1.148, 0.489], [8.247, 5.815, 7.557], [1.587, 0.607, 7.992], [1.002, 3.281, 3.493], [4.875, 8.694, 1.927], [5.713, 7.06, 9.387], [5.18, 9.505, 8.107], [0.895, 7.546, 2.842], [8.117, 4.139, 1.571], [2.848, 5.665, 2.275]], "N": [[9.846, 1.568, 4.522], [1.152, 2.578, 8.832], [1.015, 7.334, 9.435], [9.39, 4.951, 9.03], [7.574, 7.609, 8.464], [4.275, 1.426, 4.842], [5.481, 5.122, 8.759], [3.633, 3.147, 0.102]], "O": [[6.999, 0.357, 7.472], [7.609, 1.33, 2.572], [0.378, 8.713, 4.32], [6.969, 4.702, 6.487], [8.759, 3.638, 3.41], [8.659, 9.792, 9.641], [7.147, 5.648, 3.048], [1.21, 2.475, 1.621], [9.033, 7.562, 2.05], [4.835, 6.339, 6.374], [5.393, 6.802, 1.439], [2.247, 5.335, 8.128], [6.007, 2.439, 9.18], [4.47, 5.222, 3.34], [4.449, 0.906, 2.222], [3.697, 7.899, 8.975], [1.809, 7.004, 5.895], [4.454, 8.946, 6.309], [7.274, 1.915, 5.048], [1.982, 0.334, 5.941], [2.171, 0.411, 3.337], [8.621, 2.637, 0.335], [2.684, 7.683, 1.7], [7.748, 7.273, 5.261], [1.355, 5.651, 3.637], [2.064, 9.804, 0.025], [3.636, 1.064, 7.659], [6.005, 4.193, 1.334], [5.946, 8.686, 3.606], [2.116, 4.173, 5.626], [1.71, 4.884, 0.767], [4.655, 3.649, 6.64], [8.592, 2.669, 7.517], [9.614, 5.542, 5.861], [9.453, 9.406, 7.163], [5.546, 9.582, 0.184], [2.955, 3.003, 3.265]], "Si": [[9.368, 3.239, 8.818], [8.376, 2.078, 3.813], [5.708, 5.503, 2.349], [3.431, 1.467, 3.362], [1.086, 5.67, 9.212], [1.318, 5.569, 5.323], [2.376, 8.164, 0.122], [1.989, 3.237, 0.415], [5.461, 5.024, 7.079], [1.065, 0.288, 4.523], [3.665, 0.503, 6.092], [5.204, 3.762, 9.726], [8.105, 9.186, 8.162]]}}, "structure_relaxed_by_dft": {"cubic_cell_side_angstrom": 9.854, "positions_angstrom": {"Mg": [[0.243, 1.116, 0.613], [3.166, 6.94, 7.265], [6.572, 2.518, 7.224], [2.782, 3.53, 7.571], [3.914, 3.786, 4.788], [7.975, 5.238, 4.799], [4.136, 1.175, 0.255], [8.718, 1.229, 6.279], [9.594, 7.757, 5.895], [7.643, 7.703, 3.306], [5.794, 7.769, 5.386], [8.973, 7.704, 0.181], [6.013, 0.772, 3.807], [7.131, 1.137, 0.52], [8.201, 5.815, 7.586], [1.615, 0.636, 7.996], [1.012, 3.298, 3.502], [4.845, 8.677, 1.932], [5.72, 7.026, 9.397], [5.172, 9.46, 8.134], [0.892, 7.558, 2.831], [8.119, 4.157, 1.571], [2.858, 5.676, 2.273]], "N": [[0.007, 1.572, 4.522], [1.143, 2.597, 8.84], [1.025, 7.341, 9.406], [9.389, 4.97, 9.035], [7.546, 7.633, 8.447], [4.277, 1.408, 4.849], [5.523, 5.099, 8.755], [3.628, 3.162, 0.1]], "O": [[6.971, 0.386, 7.486], [7.623, 1.302, 2.569], [0.356, 8.712, 4.314], [6.964, 4.698, 6.468], [8.765, 3.625, 3.397], [8.662, 9.797, 9.63], [7.151, 5.659, 3.033], [1.192, 2.48, 1.623], [9.033, 7.571, 2.032], [4.835, 6.309, 6.378], [5.358, 6.771, 1.436], [2.257, 5.332, 8.117], [5.979, 2.394, 9.236], [4.475, 5.208, 3.35], [4.462, 0.929, 2.24], [3.719, 7.905, 8.959], [1.82, 7.012, 5.889], [4.452, 8.922, 6.326], [7.281, 1.899, 5.03], [1.982, 0.311, 5.946], [2.181, 0.396, 3.341], [8.618, 2.655, 0.34], [2.703, 7.713, 1.681], [7.73, 7.283, 5.244], [1.355, 5.664, 3.63], [2.072, 9.811, 0.012], [3.646, 1.054, 7.658], [6.011, 4.168, 1.35], [5.937, 8.674, 3.588], [2.108, 4.184, 5.616], [1.709, 4.891, 0.766], [4.656, 3.631, 6.66], [8.574, 2.687, 7.534], [9.618, 5.575, 5.85], [9.422, 9.421, 7.149], [5.55, 9.578, 0.211], [2.96, 3.005, 3.274]], "Si": [[9.362, 3.26, 8.825], [8.385, 2.066, 3.801], [5.707, 5.487, 2.35], [3.429, 1.468, 3.37], [1.099, 5.677, 9.202], [1.322, 5.584, 5.323], [2.384, 8.171, 0.09], [1.991, 3.243, 0.429], [5.468, 5.001, 7.076], [1.062, 0.276, 4.517], [3.671, 0.482, 6.097], [5.21, 3.758, 9.736], [8.086, 9.211, 8.157]]}}, "run_times": ["a learned potential's quench at 7 K/ps in LAMMPS, 4 melts to a run, 4 runs (401 atoms): 4,801 to 5,600 s each on 4 vCPUs (AMD EPYC).", "a learned potential's quench of 6 small cells in LAMMPS (81 atoms): 286 s on 4 vCPUs (AMD EPYC).", "r²SCAN relaxation, 6 runs (77 to 81 atoms): 21 to 33 s each on 16 vCPUs (AMD EPYC).", "r²SCAN single point, 6 runs (77 to 81 atoms): 7 to 28 s each on 16 vCPUs (AMD EPYC, Intel Xeon).", "HSE06 single point, 6 runs (77 to 81 atoms): 14 to 37 s each on 16 vCPUs (AMD EPYC, Intel Xeon)."]}